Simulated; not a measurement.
{"material": "I4/mcm TiSb₂(110) on P6₃/mmc MgMoN₂(10-14)", "family": "metals on semiconductors and insulators", "design": {"substrate": "MgMoN2", "film": "TiSb2", "fit": 1}, "method": "One abrupt interface between two stoichiometric slabs in vacuum, at 0 K, with the film strained to the substrate. Indices are on the axes of each space group's standard setting. Each crystal was relaxed beforehand in r²SCAN+rVV10 in VASP. The learned potential PET-MAD ranked its faces and endings, and with D3 chose the arrangement, and but for magnetic metals and some other magnets set the film's thinning and inner displacements and each slab's far face, which DFT holds as they are. r²SCAN+rVV10 in our DFT code (PAW, 480 eV, dipole correction) relaxed up to 6 Å on each side of the interface, and the same atoms of each slab alone, for up to three pairs of endings. The values are those of the pair with the highest work of separation less the cost of its two cuts, which is the potential's less what the bare slabs gain in DFT. Band edges are those of the unstrained bulk crystals in HSE06, plus any spin–orbit shift from r²SCAN in VASP, lined up by the atoms' potentials in each slab's middle, and followed to the interface along any field there.", "check_against_measurements": {"summary": "The barriers were compared with published measurements on 249 pairs, whatever face was measured and with a pair's two barriers related by its measured gap, and were 0.45 eV off for electrons and 0.53 for holes (root mean square), with the largest misses on wide gaps. Their differences between two substrates under one metal beat predicting none, though for electrons only narrowly without the gaps of over 5 eV, but those between two metals on one substrate didn't: they were 0.44 eV off against 0.38, though 70% of those measured at 0.2 eV or more had the right sign. The works were compared with those of 62 pairs, mostly from liquid drops on ceramics or glass and then raised by 28% (the median by which the solid metals' calculated surface energies exceed their liquids' measured surface tensions), and were 0.76 J/m² too high on average, most of all on nitrides, SiC and diamond, and their differences were worse than predicting none (1.04 against 0.54 J/m²). The dipole is unchecked. Where two metals' barriers were calculated to differ by 0.65 eV or more, the measured difference was typically a third of that, so a ranking of metals is the calculation's, and may not hold in real contacts. The 25 electron barriers that were calculated at 0.6 eV or less, with 1.5 eV or more for holes, were 0.5 eV too low on average. About a fifth of the library was added after this comparison: most of its magnets, ordered alloys and semimetals, every crystal of over 24 atoms, and those with Pr, Nd or a noble gas. Eleven electron barriers with those metals, seven of them Cr's, were then 0.77 eV off, or 0.43 without Cr on BN, which was 2.2 eV too low. Three more were stopped unfinished.", "properties": {"electron barrier": {"bar": "missed, with an error in a change of substrate of 0.63 eV, against a bar of 0.40 and 1.31 for predicting no change", "least_change_taken_as_resolved": "0.65 eV"}, "hole barrier": {"bar": "missed, with an error in a change of substrate of 0.80 eV, against a bar of 0.40 and 1.71 for predicting no change", "least_change_taken_as_resolved": "0.8 eV"}}, "failed": {"a barrier's change between two metals on one substrate": "an error of 0.44 eV, against a bar of 0.40 and 0.38 for predicting no change", "work of separation": "an error in a change of 1.04 J/m², against a bar of 0.45 and 0.54 for predicting no change"}}, "known_limit": "Against measurements of liquid metals on crystals with a gap, this method's works of separation did worse than predicting no change. They are those of ideal, clean faces, and can be many times the measured ones, above all on diamond, SiC and nitrides.", "warnings": ["Nothing tests how far the two crystals would react in time, or whether this interface could be grown. Other faces, endings or oxygen contents can give very different values."], "caution": "Some of these results are doubtful; see the notes after them.", "substrate": {"formula": "MgMoN2", "space_group": "P6_3/mmc", "lattice_lengths_A": [2.906, 2.906, 10.504], "face": "(10-14)", "cells_in_the_ending": 1, "outer_planes_before_relaxing": "MgN, MoN at 0.5 Å, MoN at 1.4 Å, Mg₂N at 1.7 Å (the cut goes through a plane of Mg₂N₂, and leaves it partly filled, with MgN)", "on_the_relaxed_bare_face": "each element's outermost atom lies at a depth of 0.0 Å for Mg, 0.1 Å for N and 0.6 Å for Mo", "hse06_gap_eV": 1.28, "r2scan_rvv10_gap_without_spin_orbit_coupling_eV": 0.87, "spin_orbit_coupling_included": true, "bare_ionisation_energy_eV": 4.04, "bare_electron_affinity_eV": 2.76}, "film": {"formula": "TiSb2", "space_group": "I4/mcm", "lattice_lengths_A": [6.677, 6.677, 5.785], "face": "(110)", "cells_in_the_ending": 1, "outer_planes_before_relaxing": "Sb, Ti₂ at 0.9 Å, Sb at 1.9 Å", "on_the_relaxed_bare_face": "each element's outermost atom lies at a depth of 0.0 Å for Sb and 1.1 Å for Ti", "note": "The lattice lengths are the unstrained crystal's, and the bare levels the strained film's.", "bare_work_function_eV": 4.66}, "fit": "3 cells of TiSb₂(110) on 2 of MgMoN₂(10-14), with [001] along [1-210], in 84.6 Å² and 246 atoms; the film is strained by +2.7% and +0.5% in the plane and −0.6% along its normal", "values": {"electron_barrier_eV": 1.04, "hole_barrier_eV": 0.24, "work_of_separation_J_per_m2": 2.95, "shortest_distance_across_A": 1.96, "interface_dipole_eV": 0.86}, "standard_errors": {}, "definitions": {"electron_barrier_eV": "The substrate's conduction edge less the Fermi level.", "hole_barrier_eV": "The Fermi level less the substrate's valence edge.", "work_of_separation_J_per_m2": "The energy to part the interface into two relaxed slabs, with the film still strained.", "shortest_distance_across_A": "The shortest distance between an atom of the substrate and one of the film.", "interface_dipole_eV": "How far joining raises the film's levels against the substrate's, from where a common vacuum level puts them."}, "search": ["the learned potential PET-MAD, with D3's dispersion, relaxed 32 placings of 4 pairs of endings, and has a work of separation of 3.06 J/m² for this one", "MgMoN₂ ends, before relaxing and in one cell of its face, in MgN, MoN at 0.5 Å, MoN at 1.4 Å, Mg₂N at 1.7 Å (the cut goes through a plane of Mg₂N₂, and leaves it partly filled, with MgN)", "TiSb₂ ends, before relaxing and in one cell of its face, in Sb, Ti₂ at 0.9 Å, Sb at 1.9 Å"], "other_endings": ["in the same DFT with MgMoN₂ ending in MoN, Mg₂N at 0.5 Å, N₂ at 0.9 Å, Mo at 1.2 Å, which ranks 0.29 J/m² behind: electron barrier 1.08 eV, hole barrier 0.20 eV, dipole +1.02 eV and work of separation 2.42 J/m², with a bare ionisation energy of 3.84 eV for MgMoN₂ and Ti–N nearest across (its joined cell's furthest atom, of Ti, moved 2.37 Å; less sure, for charge in r²SCAN's own bands, states deep in a bare slab's gap, a rearranged joined cell and the start of a reaction or of mixing)"], "bonding": "shortest distance across 1.96 Å (Ti–N, the film's atom first); contacts within 1.17 times their covalent radii and 0.7 Å of both atoms' shortest: Ti–N 13.0 per nm² at 1.96–2.09 Å, Ti–Mo 5.9 per nm² at 2.65–2.76 Å, Sb–Mg 7.1 per nm² at 2.87–3.25 Å, Sb–Mo 3.5 per nm² at 2.90–3.23 Å", "structure": {"cell_A": [[-5.813, 0.0, 0.0], [-2.906, -14.55, 0.0], [0.0, 0.0, 50.4]], "symbols": "Mg N N Mo Mo N N Mg Mg N N Mo Mo N N Mg Mg N N Mo Mo N N Mg Mg N N Mo Mo N N Mg Mg N N Mo Mo N N Mg Mg N N Mo Mo N N Mg Mg N N Mo Mo N N Mg Mg N N Mo Mo N N Mg Mg N N Mo Mo N N Mg Mg N N Mo Mo N N Mg Mg N N Mo Mo N N Mg Mg N N Mo Mo N N Mg Mg N N Mo Mo N N Mg Mg N N Mo Mo N N Mg Mg N N Mo Mo N N Mg Mg N N Mo Mo N N Mg Mg N N Mo Mo N N Mg Mg N N Mo Mo N N Mg Mg N N Mo Mo N N Mg Mg N N Mo Mo N N Mg Mg N N Mo Mo N N Mg Mg N N Mo Mo N N Mg Mg N N Mo Mo N N Mg Mg N N Mo Mo N N Mg Sb Sb Sb Ti Ti Sb Sb Sb Sb Ti Ti Sb Sb Sb Sb Ti Ti Sb Sb Sb Sb Ti Ti Sb Sb Sb Sb Ti Ti Sb Sb Sb Sb Ti Ti Sb Sb Sb Sb Ti Ti Sb Sb Sb Sb Ti Ti Sb Sb Sb Sb Ti Ti Sb", "substrate_atoms": 192, "positions_from_the_learned_potential_A": [[-5.81, -6.73, 7.47], [-5.81, -11.22, 7.79], [-4.36, -8.14, 7.79], [-5.81, -9.56, 8.32], [-4.36, -1.57, 8.98], [-5.81, -3.02, 8.99], [-4.36, -14.17, 9.09], [-4.36, -4.56, 9.26], [-4.36, -12.05, 9.08], [-4.36, -9.75, 9.79], [-5.81, -6.14, 9.63], [-4.36, -7.63, 10.02], [-5.81, -14.37, 10.61], [-4.36, -1.35, 10.93], [-5.81, -12.3, 10.85], [-5.81, -2.91, 11.22], [-5.81, -10.2, 11.21], [-5.81, -7.98, 11.49], [-4.36, -4.42, 11.48], [-5.81, -5.92, 11.77], [-4.36, -12.62, 12.38], [-5.81, -14.13, 12.69], [-4.36, -10.53, 12.72], [-4.36, -1.12, 13.0], [-4.36, -8.4, 13.0], [-4.36, -6.28, 13.29], [-5.81, -2.67, 13.32], [-4.36, -4.18, 13.6], [-5.81, -10.88, 14.21], [-4.36, -12.39, 14.5], [-5.81, -8.78, 14.53], [-5.81, -13.93, 14.82], [-5.81, -6.66, 14.82], [-5.81, -4.53, 15.1], [-4.36, -0.93, 15.13], [-5.81, -2.44, 15.42], [-4.36, -9.13, 16.03], [-5.81, -10.65, 16.32], [-4.36, -7.04, 16.34], [-4.36, -12.19, 16.63], [-4.36, -4.92, 16.63], [-4.36, -2.79, 16.92], [-5.81, -13.73, 16.95], [-4.36, -0.7, 17.24], [-5.81, -7.39, 17.84], [-4.36, -8.91, 18.13], [-5.81, -5.3, 18.16], [-5.81, -10.45, 18.45], [-5.81, -3.17, 18.45], [-5.81, -1.05, 18.74], [-4.36, -11.99, 18.77], [-2.91, -13.51, 19.06], [-4.36, -5.65, 19.66], [-2.91, -7.16, 19.95], [-4.36, -3.56, 19.98], [-4.36, -8.71, 20.27], [-4.36, -1.43, 20.27], [-4.36, -13.86, 20.56], [-5.81, -10.25, 20.58], [-4.36, -11.76, 20.87], [-5.81, -3.91, 21.48], [-4.36, -5.42, 21.77], [-2.91, -1.82, 21.8], [-5.81, -6.97, 22.08], [-5.81, -14.24, 22.08], [-5.81, -12.12, 22.37], [-4.36, -8.51, 22.4], [-2.91, -10.02, 22.69], [-4.36, -2.17, 23.3], [-2.91, -3.68, 23.58], [-4.36, -0.07, 23.61], [-4.36, -5.22, 23.87], [-4.36, -12.5, 23.89], [-4.36, -10.38, 24.19], [-5.81, -6.79, 24.17], [-4.36, -8.3, 24.48], [-5.81, -0.41, 25.11], [-4.36, -1.92, 25.42], [-2.91, -12.86, 25.42], [-5.81, -3.48, 25.71], [-5.81, -10.75, 25.72], [-5.81, -8.64, 25.98], [-4.36, -5.03, 25.94], [-2.91, -6.54, 26.23], [-4.33, -13.21, 26.92], [-2.91, -0.18, 27.34], [-4.36, -11.08, 27.26], [-4.4, -1.76, 27.6], [-4.36, -9.01, 27.53], [-4.36, -6.92, 27.7], [-5.81, -3.33, 27.9], [-4.36, -4.87, 28.01], [-5.81, -11.42, 28.78], [-4.29, -12.92, 29.05], [-2.91, -9.24, 29.22], [-5.81, -7.17, 29.13], [-2.91, -6.73, 7.47], [-2.91, -11.22, 7.79], [-7.27, -8.14, 7.79], [-2.9, -9.56, 8.32], [-1.45, -1.57, 8.98], [-2.91, -3.02, 8.99], [-7.26, -14.17, 9.09], [-1.45, -4.56, 9.26], [-7.26, -12.05, 9.08], [-7.27, -9.75, 9.79], [-2.91, -6.14, 9.63], [-7.26, -7.63, 10.02], [-2.9, -14.37, 10.61], [-1.45, -1.35, 10.93], [-2.9, -12.3, 10.85], [-2.9, -2.91, 11.22], [-2.91, -10.2, 11.21], [-2.91, -7.98, 11.49], [-1.45, -4.42, 11.48], [-2.91, -5.92, 11.77], [-7.26, -12.62, 12.38], [-2.91, -14.13, 12.69], [-7.26, -10.53, 12.72], [-1.45, -1.12, 13.0], [-7.27, -8.4, 13.0], [-1.45, -6.28, 13.29], [-2.91, -2.67, 13.32], [-1.45, -4.18, 13.6], [-2.91, -10.88, 14.21], [-7.27, -12.39, 14.5], [-2.91, -8.78, 14.53], [-2.91, -13.93, 14.82], [-2.91, -6.66, 14.82], [-2.91, -4.53, 15.1], [-1.45, -0.93, 15.13], [-2.91, -2.44, 15.42], [-7.27, -9.13, 16.03], [-2.91, -10.65, 16.32], [-1.45, -7.04, 16.34], [-7.27, -12.19, 16.63], [-1.45, -4.92, 16.63], [-1.45, -2.79, 16.92], [-2.91, -13.73, 16.95], [-1.45, -0.7, 17.24], [-2.91, -7.39, 17.84], [-7.27, -8.91, 18.13], [-2.91, -5.3, 18.16], [-2.91, -10.45, 18.45], [-2.91, -3.17, 18.45], [-2.91, -1.05, 18.74], [-7.27, -11.99, 18.77], [-5.81, -13.51, 19.06], [-1.45, -5.65, 19.66], [-5.81, -7.16, 19.95], [-1.45, -3.56, 19.98], [-7.27, -8.71, 20.27], [-1.45, -1.43, 20.27], [-7.27, -13.86, 20.56], [-2.91, -10.25, 20.58], [-7.27, -11.76, 20.87], [-2.91, -3.91, 21.48], [-1.45, -5.42, 21.77], [-5.81, -1.82, 21.8], [-2.91, -6.97, 22.08], [-2.91, -14.24, 22.08], [-2.91, -12.12, 22.37], [-7.27, -8.51, 22.4], [-5.81, -10.02, 22.69], [-1.45, -2.17, 23.3], [-5.81, -3.68, 23.58], [-1.45, -0.07, 23.61], [-1.45, -5.22, 23.87], [-7.26, -12.5, 23.89], [-7.26, -10.38, 24.19], [-2.91, -6.79, 24.17], [-7.27, -8.3, 24.48], [-2.91, -0.43, 25.13], [-1.45, -1.92, 25.42], [-5.81, -12.88, 25.45], [-2.91, -3.47, 25.71], [-2.91, -10.74, 25.71], [-2.91, -8.63, 25.98], [-1.45, -5.03, 25.94], [-5.81, -6.54, 26.22], [-7.29, -13.21, 26.92], [-5.82, -0.16, 27.2], [-7.27, -11.08, 27.26], [-1.42, -1.76, 27.6], [-7.27, -9.01, 27.53], [-1.46, -6.92, 27.7], [-2.91, -3.32, 27.86], [-1.45, -4.87, 28.01], [-2.91, -11.41, 28.74], [-7.34, -12.92, 29.05], [-5.81, -9.24, 29.23], [-2.91, -7.16, 29.14], [-2.9, -5.15, 42.93], [-2.92, -8.21, 42.93], [-2.89, -1.83, 41.63], [-4.36, -4.25, 40.59], [-1.46, -4.26, 40.58], [-2.91, -6.68, 39.75], [-2.89, -0.37, 38.27], [-2.94, -3.29, 38.27], [-2.91, -6.68, 36.83], [-1.46, -4.25, 35.93], [-4.37, -4.25, 35.91], [-2.93, -1.98, 35.04], [-2.9, -5.35, 33.74], [-2.9, -8.26, 33.38], [-4.34, -1.4, 30.78], [-5.81, -3.54, 29.89], [-2.91, -3.5, 29.83], [-4.37, -5.66, 31.04], [-5.81, -10.0, 42.93], [-5.83, -13.06, 42.93], [-5.79, -6.68, 41.63], [-7.27, -9.1, 40.59], [-4.37, -9.11, 40.58], [-5.82, -11.53, 39.75], [-5.8, -5.22, 38.27], [-5.84, -8.14, 38.27], [-5.82, -11.53, 36.83], [-4.37, -9.1, 35.93], [-7.27, -9.1, 35.91], [-5.82, -6.61, 35.01], [-5.8, -9.03, 33.25], [-5.83, -14.11, 33.48], [-1.45, -5.66, 31.04], [-7.27, -9.49, 30.59], [-4.36, -9.49, 30.59], [-5.82, -11.77, 31.61], [-5.81, -0.3, 42.93], [-5.83, -3.36, 42.93], [-2.89, -11.53, 41.63], [-4.36, -13.95, 40.59], [-7.27, -13.96, 40.58], [-5.82, -1.83, 39.75], [-2.89, -10.07, 38.27], [-2.94, -12.99, 38.27], [-5.82, -1.83, 36.83], [-7.27, -13.95, 35.93], [-4.37, -13.95, 35.91], [-2.92, -11.54, 34.98], [-5.83, -0.26, 33.58], [-5.82, -3.2, 33.59], [-2.91, -11.49, 32.01], [-5.82, -14.14, 29.26], [-2.91, -13.68, 30.39], [-1.48, -1.4, 30.77]], "relaxed_positions_A": [[-5.81, -6.73, 7.47], [-5.81, -11.22, 7.79], [-4.36, -8.14, 7.79], [-5.81, -9.56, 8.32], [-4.36, -1.57, 8.98], [-5.81, -3.02, 8.99], [-4.36, -14.17, 9.09], [-4.36, -4.56, 9.26], [-4.36, -12.05, 9.08], [-4.36, -9.75, 9.79], [-5.81, -6.14, 9.63], [-4.36, -7.63, 10.02], [-5.81, -14.37, 10.61], [-4.36, -1.35, 10.93], [-5.81, -12.3, 10.85], [-5.81, -2.91, 11.22], [-5.81, -10.2, 11.21], [-5.81, -7.98, 11.49], [-4.36, -4.42, 11.48], [-5.81, -5.92, 11.77], [-4.36, -12.62, 12.38], [-5.81, -14.13, 12.69], [-4.36, -10.53, 12.72], [-4.36, -1.12, 13.0], [-4.36, -8.4, 13.0], [-4.36, -6.28, 13.29], [-5.81, -2.67, 13.32], [-4.36, -4.18, 13.6], [-5.81, -10.88, 14.21], [-4.36, -12.39, 14.5], [-5.81, -8.78, 14.53], [-5.81, -13.93, 14.82], [-5.81, -6.66, 14.82], [-5.81, -4.53, 15.1], [-4.36, -0.93, 15.13], [-5.81, -2.44, 15.42], [-4.36, -9.13, 16.03], [-5.81, -10.65, 16.32], [-4.36, -7.04, 16.34], [-4.36, -12.19, 16.63], [-4.36, -4.92, 16.63], [-4.36, -2.79, 16.92], [-5.81, -13.73, 16.95], [-4.36, -0.7, 17.24], [-5.81, -7.39, 17.84], [-4.36, -8.91, 18.13], [-5.81, -5.3, 18.16], [-5.81, -10.45, 18.45], [-5.81, -3.17, 18.45], [-5.81, -1.05, 18.74], [-4.36, -11.99, 18.77], [-2.91, -13.51, 19.06], [-4.36, -5.65, 19.66], [-2.91, -7.16, 19.95], [-4.36, -3.56, 19.98], [-4.36, -8.71, 20.27], [-4.36, -1.43, 20.27], [-4.36, -13.86, 20.56], [-5.81, -10.25, 20.58], [-4.36, -11.76, 20.87], [-5.81, -3.91, 21.48], [-4.36, -5.42, 21.77], [-2.91, -1.82, 21.8], [-5.81, -6.97, 22.08], [-5.81, -14.24, 22.08], [-5.81, -12.12, 22.37], [-4.36, -8.51, 22.4], [-2.91, -10.02, 22.69], [-4.36, -2.17, 23.3], [-2.91, -3.68, 23.58], [-4.36, -0.07, 23.61], [-4.36, -5.23, 23.88], [-4.36, -12.49, 23.89], [-4.36, -10.38, 24.19], [-5.81, -6.79, 24.19], [-4.36, -8.29, 24.5], [-5.81, -0.41, 25.11], [-4.36, -1.92, 25.41], [-2.91, -12.87, 25.43], [-5.81, -3.48, 25.73], [-5.81, -10.74, 25.72], [-5.81, -8.63, 26.01], [-4.36, -5.03, 25.96], [-2.91, -6.55, 26.27], [-4.33, -13.21, 26.92], [-2.91, -0.18, 27.33], [-4.37, -11.08, 27.26], [-4.39, -1.74, 27.62], [-4.36, -8.99, 27.58], [-4.36, -6.9, 27.76], [-5.81, -3.28, 27.87], [-4.37, -4.83, 28.05], [-5.81, -11.46, 28.76], [-4.28, -12.92, 29.02], [-2.91, -9.25, 29.28], [-5.81, -7.15, 29.25], [-2.91, -6.73, 7.47], [-2.91, -11.22, 7.79], [-7.27, -8.14, 7.79], [-2.9, -9.56, 8.32], [-1.45, -1.57, 8.98], [-2.91, -3.02, 8.99], [-7.26, -14.17, 9.09], [-1.45, -4.56, 9.26], [-7.26, -12.05, 9.08], [-7.27, -9.75, 9.79], [-2.91, -6.14, 9.63], [-7.26, -7.63, 10.02], [-2.9, -14.37, 10.61], [-1.45, -1.35, 10.93], [-2.9, -12.3, 10.85], [-2.9, -2.91, 11.22], [-2.91, -10.2, 11.21], [-2.91, -7.98, 11.49], [-1.45, -4.42, 11.48], [-2.91, -5.92, 11.77], [-7.26, -12.62, 12.38], [-2.91, -14.13, 12.69], [-7.26, -10.53, 12.72], [-1.45, -1.12, 13.0], [-7.27, -8.4, 13.0], [-1.45, -6.28, 13.29], [-2.91, -2.67, 13.32], [-1.45, -4.18, 13.6], [-2.91, -10.88, 14.21], [-7.27, -12.39, 14.5], [-2.91, -8.78, 14.53], [-2.91, -13.93, 14.82], [-2.91, -6.66, 14.82], [-2.91, -4.53, 15.1], [-1.45, -0.93, 15.13], [-2.91, -2.44, 15.42], [-7.27, -9.13, 16.03], [-2.91, -10.65, 16.32], [-1.45, -7.04, 16.34], [-7.27, -12.19, 16.63], [-1.45, -4.92, 16.63], [-1.45, -2.79, 16.92], [-2.91, -13.73, 16.95], [-1.45, -0.7, 17.24], [-2.91, -7.39, 17.84], [-7.27, -8.91, 18.13], [-2.91, -5.3, 18.16], [-2.91, -10.45, 18.45], [-2.91, -3.17, 18.45], [-2.91, -1.05, 18.74], [-7.27, -11.99, 18.77], [-5.81, -13.51, 19.06], [-1.45, -5.65, 19.66], [-5.81, -7.16, 19.95], [-1.45, -3.56, 19.98], [-7.27, -8.71, 20.27], [-1.45, -1.43, 20.27], [-7.27, -13.86, 20.56], [-2.91, -10.25, 20.58], [-7.27, -11.76, 20.87], [-2.91, -3.91, 21.48], [-1.45, -5.42, 21.77], [-5.81, -1.82, 21.8], [-2.91, -6.97, 22.08], [-2.91, -14.24, 22.08], [-2.91, -12.12, 22.37], [-7.27, -8.51, 22.4], [-5.81, -10.02, 22.69], [-1.45, -2.17, 23.3], [-5.81, -3.68, 23.58], [-1.45, -0.07, 23.61], [-1.45, -5.23, 23.88], [-7.26, -12.49, 23.89], [-7.26, -10.38, 24.19], [-2.91, -6.79, 24.19], [-7.27, -8.29, 24.5], [-2.91, -0.43, 25.13], [-1.45, -1.92, 25.41], [-5.81, -12.88, 25.45], [-2.91, -3.48, 25.73], [-2.91, -10.73, 25.71], [-2.91, -8.64, 26.01], [-1.46, -5.03, 25.96], [-5.81, -6.55, 26.27], [-7.29, -13.21, 26.92], [-5.81, -0.17, 27.18], [-7.26, -11.08, 27.26], [-1.42, -1.74, 27.62], [-7.26, -8.99, 27.58], [-1.45, -6.9, 27.76], [-2.91, -3.3, 27.88], [-1.44, -4.83, 28.04], [-2.91, -11.43, 28.74], [-7.35, -12.92, 29.02], [-5.81, -9.27, 29.28], [-2.91, -7.11, 29.25], [-2.9, -5.27, 43.17], [-2.92, -8.33, 43.17], [-2.88, -1.95, 41.87], [-4.36, -4.37, 40.83], [-1.46, -4.38, 40.82], [-2.91, -6.8, 39.99], [-2.89, -0.49, 38.51], [-2.93, -3.41, 38.51], [-2.91, -6.8, 37.08], [-1.46, -4.37, 36.17], [-4.36, -4.37, 36.15], [-2.9, -2.06, 35.27], [-2.91, -5.38, 33.93], [-2.9, -8.28, 33.63], [-4.35, -1.37, 30.85], [-5.81, -3.53, 29.85], [-2.91, -3.52, 29.85], [-4.37, -5.58, 31.19], [-5.81, -10.12, 43.17], [-5.83, -13.18, 43.17], [-5.79, -6.8, 41.87], [-7.27, -9.22, 40.83], [-4.36, -9.23, 40.82], [-5.82, -11.65, 39.99], [-5.8, -5.34, 38.51], [-5.84, -8.26, 38.51], [-5.82, -11.65, 37.08], [-4.36, -9.22, 36.17], [-7.27, -9.22, 36.15], [-5.82, -6.78, 35.28], [-5.8, -9.06, 33.38], [-5.83, -14.12, 33.74], [-1.44, -5.58, 31.19], [-7.27, -9.66, 30.61], [-4.36, -9.66, 30.61], [-5.81, -11.98, 31.61], [-5.81, -0.42, 43.17], [-5.83, -3.48, 43.17], [-2.88, -11.65, 41.87], [-4.36, -14.07, 40.83], [-7.27, -14.08, 40.82], [-5.82, -1.95, 39.99], [-2.89, -10.19, 38.51], [-2.93, -13.11, 38.51], [-5.82, -1.95, 37.08], [-7.27, -14.07, 36.17], [-4.36, -14.07, 36.15], [-2.92, -11.67, 35.18], [-5.82, -0.4, 33.85], [-5.82, -3.34, 33.86], [-2.91, -11.53, 32.22], [-5.81, -14.12, 29.29], [-2.91, -13.61, 30.44], [-1.47, -1.37, 30.85]], "largest_force_eV_per_A": 0.047}, "notes_on_the_results": {"warnings": ["Alone, the slab of MgMoN₂ has states deep in its gap, as a face that isn't fully reconstructed does. Its bare levels, the dipole and the work may therefore be far from a real surface's, and so may the line-up where the crystals hardly bond.", "The joined cell has rearranged, moving an atom of Ti in TiSb₂ by 2.6 Å, and another search could end elsewhere.", "The crystals have begun to react or mix, and the values include that. These atoms have lost at least half of their shortest bonds to their own crystal, and are bonded to the other: 1 Sb of TiSb₂ (from Ti to Mg)."]}, "run_times": ["structure search with the learned potential PET-MAD and D3 (246 atoms): 676 s on 16 vCPUs (AMD EPYC).", "r²SCAN+rVV10 potentials and edges of a bulk crystal in our DFT code (8 atoms): 4 s on 16 vCPUs (AMD EPYC).", "HSE06 band edges of a bulk crystal in our DFT code (8 atoms): 5 s on 16 vCPUs (AMD EPYC).", "r²SCAN+rVV10 relaxation of a slab in our DFT code, 5 runs (54 to 246 atoms): 273 to 2,314 s each on 16 vCPUs (AMD EPYC, Intel Xeon).", "r²SCAN+rVV10 single point of a slab in our DFT code, 5 runs (54 to 246 atoms): 54 to 873 s each on 16 vCPUs (Intel Xeon)."]}